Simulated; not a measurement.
{"formula": "Ba8CaB6N12", "space_group": "Pm-3m", "property": "dielectric response", "method": {"name": "r²SCAN perturbation theory, at 0 K", "program": "dft", "known_error": "In our tests against measurements, in r²SCAN, electronic permittivities of main-group and closed-shell compounds were typically 4% too high (65 crystals), and static ones under 20 were 4% off (85, mostly measured at room temperature)."}, "notes": ["But for a few atoms, the crystal's cell is nearly 2 copies of a smaller one. The smaller cell's bands and phonon branches are folded into this one's zone, so a gap may be direct, or a state or mode lie at Γ, only by that folding.", "The indices and the reflectance, at normal incidence, hold well below the gap and above the vibrations, and the polarisability is by Clausius and Mossotti's relation.", "Tensors have x along a and y in the plane of a and b, and a Born tensor is that of the atom at its site's listed position, with a row for each direction of the field. An element's sites are numbered in the structure's order.", "The listed frequencies are harmonic, at Γ and transverse, with each degenerate set given once, and a negative one is imaginary. Stability away from Γ wasn't calculated.", "The remaining notes are on the crystal's structure and ground state.", "The gap in r²SCAN is typically 20 to 30% too narrow, by our tests."], "caution": "Some of these results are doubtful; see the notes after them.", "structure": {"cell": {"a": 7.914}, "sites": [["Ba", "8g", 0.2613, 0.2613, 0.2613], ["Ca", "1a", 0, 0, 0], ["B", "3c", 0, 0.5, 0.5], ["B", "3d", 0.5, 0, 0], ["N", "6e", 0.3286, 0, 0], ["N", "6f", 0.1691, 0.5, 0.5]], "relaxed_in": "r²SCAN", "starting_structure": "a guess, made by putting other elements into another crystal's structure, and relaxing or resizing it with learned potentials"}, "values": {"static_permittivity": 18.5, "electronic_permittivity": 4.14, "ionic_permittivity": 14.3, "refractive_index": 2.04, "principal_refractive_indices": [2.036, 2.036, 2.036], "birefringence": 0.0, "reflectance_below_the_gap": 0.116, "electronic_polarisability_Å3_per_formula_unit": 60.6, "static_permittivity_tensor": [[18.5, 0, 0], [0, 18.5, 0], [0, 0, 18.5]], "electronic_permittivity_tensor": [[4.14, 0, 0], [0, 4.14, 0], [0, 0, 4.14]], "born_charges_e": [{"site": "Ba", "mean": 2.69, "tensor": [[2.69, -0.08, -0.08], [-0.08, 2.69, -0.08], [-0.08, -0.08, 2.69]]}, {"site": "Ca", "mean": 2.99}, {"site": "B1", "mean": 0.76, "tensor": [[3.34, 0, 0], [0, -0.53, 0], [0, 0, -0.53]]}, {"site": "B2", "mean": 0.81, "tensor": [[3.51, 0, 0], [0, -0.53, 0], [0, 0, -0.53]]}, {"site": "N1", "mean": -2.48, "tensor": [[-3.69, 0, 0], [0, -1.88, 0], [0, 0, -1.88]]}, {"site": "N2", "mean": -2.39, "tensor": [[-3.04, 0, 0], [0, -2.07, 0], [0, 0, -2.07]]}], "infrared_active_frequencies_cm-1": [96, 132, 160, 171, 205, 307, 601, 610, 1615, 1726], "permittivity_that_each_adds": [0.62, 9.04, 0.54, 0.39, 3.42, 0.07, 0.05, 0.01, 0.13, 0.05], "other_optical_frequencies_cm-1": [-15, 52, 65, 67, 92, 100, 140, 159, 180, 188, 205, 233, 234, 322, 601, 605, 1014, 1023, 1056, 1058], "highest_polar_longitudinal_frequency_cm-1": 1739}, "ground_state": {"method": "r²SCAN", "program": "dft", "energy_above_hull_meV_per_atom": 3, "magnetic_order": "none"}, "notes_on_the_results": {"notes": ["Of the 14.3 that the ions add to the mean permittivity, 9.04 comes from the vibration at 132 cm⁻¹ (kinetic energy 66% N, 23% B and 11% Ba) and 3.42 from that at 205 cm⁻¹ (50% N, 28% Ca and 18% B).", "The lowest optical vibration's kinetic energy is 90% Ba, and the highest one's 72% B and 28% N.", "The lowest frequency is too near zero to tell whether the crystal would distort, since for such a vibration a real one under 20 cm⁻¹ can't be told from an imaginary one.", "The structure's symmetry forbids piezoelectricity."]}, "run_times": {"this_property": ["r²SCAN DFPT Γ-point phonons, permittivity and Born charges with their ground state (27 atoms, 32 k-points, further k-points of its own for the field's response): 52 s on 16 vCPUs (AMD EPYC)."]}}